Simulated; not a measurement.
{"material": "Im-3m Fe(111) on P2₁/m V₂O₅(001)", "family": "metals on semiconductors and insulators", "design": {"substrate": "V2O5", "film": "Fe", "fit": 1}, "method": "One abrupt interface between two stoichiometric slabs in vacuum, at 0 K, with the film strained to the substrate. Indices are on the axes of each space group's standard setting. Each crystal was relaxed beforehand in r²SCAN+rVV10 in VASP. The learned potential PET-MAD ranked its faces and endings, and with D3 chose the arrangement, and but for magnetic metals and some other magnets set the film's thinning and inner displacements and each slab's far face, which DFT holds as they are. r²SCAN+rVV10 in our DFT code (PAW, 480 eV, dipole correction) relaxed up to 6 Å on each side of the interface, and the same atoms of each slab alone, for up to three pairs of endings. The values are those of the pair with the highest work of separation less the cost of its two cuts, which is the potential's less what the bare slabs gain in DFT. Band edges are those of the unstrained bulk crystals in HSE06, plus any spin–orbit shift from r²SCAN in VASP, lined up by the atoms' potentials in each slab's middle, and followed to the interface along any field there.", "check_against_measurements": {"summary": "The barriers were compared with published measurements on 249 pairs, whatever face was measured and with a pair's two barriers related by its measured gap, and were 0.45 eV off for electrons and 0.53 for holes (root mean square), with the largest misses on wide gaps. Their differences between two substrates under one metal beat predicting none, though for electrons only narrowly without the gaps of over 5 eV, but those between two metals on one substrate didn't: they were 0.44 eV off against 0.38, though 70% of those measured at 0.2 eV or more had the right sign. The works were compared with those of 62 pairs, mostly from liquid drops on ceramics or glass and then raised by 28% (the median by which the solid metals' calculated surface energies exceed their liquids' measured surface tensions), and were 0.76 J/m² too high on average, most of all on nitrides, SiC and diamond, and their differences were worse than predicting none (1.04 against 0.54 J/m²). The dipole is unchecked. Where two metals' barriers were calculated to differ by 0.65 eV or more, the measured difference was typically a third of that, so a ranking of metals is the calculation's, and may not hold in real contacts. The 25 electron barriers that were calculated at 0.6 eV or less, with 1.5 eV or more for holes, were 0.5 eV too low on average. About a fifth of the library was added after this comparison: most of its magnets, ordered alloys and semimetals, every crystal of over 24 atoms, and those with Pr, Nd or a noble gas. Eleven electron barriers with those metals, seven of them Cr's, were then 0.77 eV off, or 0.43 without Cr on BN, which was 2.2 eV too low. Three more were stopped unfinished.", "properties": {"electron barrier": {"bar": "missed, with an error in a change of substrate of 0.63 eV, against a bar of 0.40 and 1.31 for predicting no change", "least_change_taken_as_resolved": "0.65 eV"}, "hole barrier": {"bar": "missed, with an error in a change of substrate of 0.80 eV, against a bar of 0.40 and 1.71 for predicting no change", "least_change_taken_as_resolved": "0.8 eV"}}, "failed": {"a barrier's change between two metals on one substrate": "an error of 0.44 eV, against a bar of 0.40 and 0.38 for predicting no change", "work of separation": "an error in a change of 1.04 J/m², against a bar of 0.45 and 0.54 for predicting no change"}}, "known_limit": "Against measurements of liquid metals on crystals with a gap, this method's works of separation did worse than predicting no change. They are those of ideal, clean faces, and can be many times the measured ones, above all on diamond, SiC and nitrides.", "warnings": ["Nothing tests how far the two crystals would react in time, or whether this interface could be grown. Other faces, endings or oxygen contents can give very different values."], "caution": "Some of these results are doubtful; see the notes after them.", "substrate": {"formula": "V2O5", "space_group": "P2_1/m", "lattice_lengths_A": [6.248, 3.549, 6.996], "face": "(001)", "cells_in_the_ending": 1, "outer_planes_before_relaxing": "O, VO at 1.5 Å, O₂ at 2.2 Å, V at 2.8 Å", "on_the_relaxed_bare_face": "each element's outermost atom lies at a depth of 0.0 Å for O and 1.5 Å for V", "hse06_gap_eV": 2.83, "r2scan_rvv10_gap_without_spin_orbit_coupling_eV": 1.75, "spin_orbit_coupling_included": false, "bare_ionisation_energy_eV": 9.77, "bare_electron_affinity_eV": 6.94}, "film": {"formula": "Fe", "space_group": "Im-3m", "lattice_lengths_A": [2.855, 2.855, 2.855], "face": "(111)", "cells_in_the_ending": 1, "outer_planes_before_relaxing": "Fe, Fe at 0.8 Å, Fe at 1.6 Å, Fe at 2.5 Å", "note": "The lattice lengths are the unstrained crystal's, and the bare levels the strained film's.", "bare_work_function_eV": 3.92}, "fit": "3 cells of Fe(111) on 2 of V₂O₅(001), with [11-2] along [010], in 44.4 Å² and 126 atoms; the film is strained by +3.2% and +1.5% in the plane and −2.6% along its normal", "values": {"electron_barrier_eV": 0.33, "hole_barrier_eV": 2.5, "work_of_separation_J_per_m2": 2.7, "shortest_distance_across_A": 1.87, "interface_dipole_eV": -3.35}, "standard_errors": {"electron_barrier_eV": 0.2, "hole_barrier_eV": 0.2, "interface_dipole_eV": 0.2}, "definitions": {"electron_barrier_eV": "The substrate's conduction edge less the Fermi level.", "hole_barrier_eV": "The Fermi level less the substrate's valence edge.", "work_of_separation_J_per_m2": "The energy to part the interface into two relaxed slabs, with the film still strained.", "shortest_distance_across_A": "The shortest distance between an atom of the substrate and one of the film.", "interface_dipole_eV": "How far joining raises the film's levels against the substrate's, from where a common vacuum level puts them.", "standard_errors": "Rough allowances for tied endings, a field in a slab, charge in r²SCAN's bands or a semimetal's gap on the k-mesh. They aren't statistical, and leave out the method's own error."}, "search": ["the learned potential PET-MAD, with D3's dispersion, relaxed 32 placings, and has a work of separation of 3.60 J/m² for this one", "V₂O₅ ends, before relaxing and in one cell of its face, in O, VO at 1.5 Å, O₂ at 2.2 Å, V at 2.8 Å", "the potential has no spin, and was given Cr in place of Fe", "in the search, ferromagnetic Fe kept its bulk's structure throughout"], "other_endings": [], "bonding": "shortest distance across 1.87 Å (Fe–O, the film's atom first); contacts within 1.17 times their covalent radii and 0.7 Å of both atoms' shortest: Fe–O 31.6 per nm² at 1.87–2.31 Å, Fe–V 2.3 per nm² at 2.52 Å", "structure": {"cell_A": [[-7.098, 0.0, 0.0], [-3.549, -6.248, 0.0], [0.0, 0.0, 44.8]], "symbols": "O O V O O V O O V O O V O O O O V O O V O O V O O V O O O O V O O V O O V O O V O O O O V O O V O O V O O V O O O O V O O V O O V O O V O O O O V O O V O O V O O V O O Fe Fe Fe Fe Fe Fe Fe Fe Fe Fe Fe Fe Fe Fe Fe Fe Fe Fe Fe Fe Fe Fe Fe Fe Fe Fe Fe Fe Fe Fe Fe Fe Fe Fe Fe Fe Fe Fe Fe Fe Fe Fe", "substrate_atoms": 84, "positions_from_the_learned_potential_A": [[-4.43, -4.37, 6.71], [-4.44, -0.36, 8.09], [-4.43, -4.76, 8.21], [-6.21, -4.74, 8.83], [-4.44, -2.87, 8.96], [-4.44, -1.34, 9.51], [-6.21, -1.04, 9.97], [-4.44, -5.43, 10.45], [-6.21, -5.11, 10.9], [-6.21, -3.58, 11.43], [-4.44, -1.72, 11.6], [-6.21, -1.68, 12.21], [-6.21, -6.1, 12.33], [-4.44, -4.3, 13.7], [-6.21, -2.1, 13.71], [-4.44, -0.3, 15.08], [-4.44, -4.69, 15.23], [-6.21, -4.69, 15.83], [-4.44, -2.82, 15.98], [-4.44, -1.27, 16.51], [-6.21, -0.96, 16.98], [-4.44, -5.4, 17.43], [-6.21, -5.09, 17.9], [-6.21, -3.54, 18.43], [-4.44, -1.67, 18.58], [-6.21, -1.67, 19.18], [-6.21, -6.06, 19.33], [-4.44, -4.26, 20.7], [-6.21, -2.06, 20.71], [-4.43, -0.32, 22.11], [-4.43, -4.53, 22.23], [-6.22, -4.73, 22.86], [-4.42, -2.8, 23.05], [-4.43, -1.2, 23.5], [-6.2, -1.12, 24.17], [-4.43, -5.25, 24.65], [-6.22, -5.24, 24.73], [-6.69, -3.66, 25.33], [-4.34, -1.78, 25.89], [-6.08, -2.2, 26.05], [-6.37, -5.95, 26.65], [-5.31, -3.71, 27.38], [-7.98, -4.37, 6.71], [-0.89, -0.36, 8.09], [-7.98, -4.76, 8.21], [-9.76, -4.74, 8.83], [-7.99, -2.87, 8.96], [-0.89, -1.34, 9.51], [-2.66, -1.04, 9.97], [-7.99, -5.43, 10.45], [-9.76, -5.11, 10.9], [-2.66, -3.58, 11.43], [-7.99, -1.72, 11.6], [-2.66, -1.68, 12.21], [-9.76, -6.1, 12.33], [-7.99, -4.3, 13.7], [-2.66, -2.1, 13.71], [-0.89, -0.3, 15.08], [-7.99, -4.69, 15.23], [-9.76, -4.69, 15.83], [-7.99, -2.82, 15.98], [-0.89, -1.27, 16.51], [-2.66, -0.96, 16.98], [-7.99, -5.4, 17.43], [-9.76, -5.09, 17.9], [-2.66, -3.54, 18.43], [-7.99, -1.67, 18.58], [-2.66, -1.67, 19.18], [-9.76, -6.06, 19.33], [-7.99, -4.26, 20.7], [-2.66, -2.06, 20.71], [-0.85, -0.25, 22.16], [-8.0, -4.58, 22.21], [-9.75, -4.71, 22.85], [-7.97, -2.8, 22.93], [-0.82, -1.25, 23.46], [-2.57, -0.97, 24.17], [-8.05, -5.65, 24.55], [-9.73, -4.97, 24.86], [-2.41, -3.36, 25.16], [-7.72, -1.33, 26.03], [-2.44, -1.67, 26.13], [-9.87, -5.46, 26.7], [-1.9, -3.13, 27.48], [-2.7, -4.56, 38.09], [-0.33, -0.4, 37.29], [-5.06, -0.4, 36.48], [-2.7, -4.56, 35.68], [-0.33, -0.4, 34.88], [-5.06, -0.4, 34.07], [-2.7, -4.56, 33.27], [-0.33, -0.4, 32.47], [-5.06, -0.4, 31.67], [-2.7, -4.56, 30.86], [-0.33, -0.4, 30.06], [-5.06, -0.4, 29.26], [-2.7, -4.56, 28.45], [-0.33, -0.4, 27.65], [-6.24, -2.48, 38.09], [-7.43, -4.56, 37.29], [-5.06, -4.56, 36.48], [-6.24, -2.48, 35.68], [-7.43, -4.56, 34.88], [-5.06, -4.56, 34.07], [-6.24, -2.48, 33.27], [-7.43, -4.56, 32.47], [-5.06, -4.56, 31.67], [-6.24, -2.48, 30.86], [-7.43, -4.56, 30.06], [-5.06, -4.56, 29.26], [-6.24, -2.48, 28.45], [-7.43, -4.56, 27.65], [-2.7, -0.4, 38.09], [-3.88, -2.48, 37.29], [-1.51, -2.48, 36.48], [-2.7, -0.4, 35.68], [-3.88, -2.48, 34.88], [-1.51, -2.48, 34.07], [-2.7, -0.4, 33.27], [-3.88, -2.48, 32.47], [-1.51, -2.48, 31.67], [-2.7, -0.4, 30.86], [-3.88, -2.48, 30.06], [-1.51, -2.48, 29.26], [-2.7, -0.4, 28.45], [-3.88, -2.48, 27.65]], "relaxed_positions_A": [[-4.43, -4.37, 6.71], [-4.44, -0.36, 8.09], [-4.43, -4.76, 8.21], [-6.21, -4.74, 8.83], [-4.44, -2.87, 8.96], [-4.44, -1.34, 9.51], [-6.21, -1.04, 9.97], [-4.44, -5.43, 10.45], [-6.21, -5.11, 10.9], [-6.21, -3.58, 11.43], [-4.44, -1.72, 11.6], [-6.21, -1.68, 12.21], [-6.21, -6.1, 12.33], [-4.44, -4.3, 13.7], [-6.21, -2.1, 13.71], [-4.44, -0.3, 15.08], [-4.44, -4.69, 15.23], [-6.21, -4.69, 15.83], [-4.44, -2.82, 15.98], [-4.44, -1.27, 16.51], [-6.21, -0.96, 16.98], [-4.44, -5.4, 17.43], [-6.21, -5.09, 17.9], [-6.21, -3.54, 18.43], [-4.44, -1.67, 18.58], [-6.21, -1.67, 19.18], [-6.21, -6.06, 19.33], [-4.44, -4.26, 20.7], [-6.21, -2.06, 20.71], [-4.43, -0.35, 22.08], [-4.41, -4.52, 22.23], [-6.24, -4.76, 22.83], [-4.39, -2.83, 23.04], [-4.44, -1.2, 23.48], [-6.21, -1.2, 24.16], [-4.37, -5.38, 24.61], [-6.19, -5.27, 24.74], [-6.72, -3.68, 25.22], [-4.48, -1.86, 26.0], [-6.23, -2.2, 25.96], [-6.18, -6.02, 26.72], [-6.06, -3.36, 27.56], [-7.98, -4.37, 6.71], [-0.89, -0.36, 8.09], [-7.98, -4.76, 8.21], [-9.76, -4.74, 8.83], [-7.99, -2.87, 8.96], [-0.89, -1.34, 9.51], [-2.66, -1.04, 9.97], [-7.99, -5.43, 10.45], [-9.76, -5.11, 10.9], [-2.66, -3.58, 11.43], [-7.99, -1.72, 11.6], [-2.66, -1.68, 12.21], [-9.76, -6.1, 12.33], [-7.99, -4.3, 13.7], [-2.66, -2.1, 13.71], [-0.89, -0.3, 15.08], [-7.99, -4.69, 15.23], [-9.76, -4.69, 15.83], [-7.99, -2.82, 15.98], [-0.89, -1.27, 16.51], [-2.66, -0.96, 16.98], [-7.99, -5.4, 17.43], [-9.76, -5.09, 17.9], [-2.66, -3.54, 18.43], [-7.99, -1.67, 18.58], [-2.66, -1.67, 19.18], [-9.76, -6.06, 19.33], [-7.99, -4.26, 20.7], [-2.66, -2.06, 20.71], [-0.85, -0.29, 22.18], [-7.98, -4.59, 22.21], [-9.7, -4.76, 22.84], [-8.01, -2.79, 22.94], [-0.84, -1.25, 23.5], [-2.62, -0.99, 24.21], [-8.05, -5.72, 24.57], [-9.7, -5.01, 24.92], [-2.43, -3.41, 25.17], [-7.83, -1.36, 26.0], [-2.59, -1.72, 26.14], [-9.74, -5.45, 26.75], [-2.27, -2.9, 27.65], [-3.08, -4.36, 38.31], [-0.72, -0.19, 37.51], [-5.45, -0.19, 36.71], [-3.08, -4.36, 35.9], [-0.72, -0.19, 35.1], [-5.45, -0.19, 34.3], [-3.08, -4.36, 33.49], [-0.71, -0.19, 32.65], [-5.43, -0.18, 31.88], [-3.06, -4.37, 31.04], [-0.71, -0.18, 30.13], [-5.36, -0.22, 29.41], [-3.01, -4.5, 28.57], [-0.66, -0.12, 27.55], [-6.63, -2.27, 38.31], [-7.82, -4.36, 37.51], [-5.45, -4.36, 36.71], [-6.63, -2.27, 35.9], [-7.82, -4.36, 35.1], [-5.45, -4.36, 34.3], [-6.63, -2.27, 33.49], [-7.81, -4.35, 32.66], [-5.43, -4.37, 31.84], [-6.64, -2.26, 31.12], [-7.79, -4.37, 30.2], [-5.4, -4.33, 29.34], [-6.73, -2.13, 28.79], [-7.73, -4.53, 27.65], [-3.08, -0.19, 38.31], [-4.27, -2.27, 37.51], [-1.9, -2.27, 36.71], [-3.08, -0.19, 35.9], [-4.27, -2.27, 35.1], [-1.9, -2.27, 34.3], [-3.08, -0.19, 33.49], [-4.27, -2.28, 32.7], [-1.9, -2.27, 31.88], [-3.06, -0.18, 31.04], [-4.26, -2.27, 30.32], [-1.93, -2.3, 29.44], [-3.04, -0.18, 28.58], [-4.28, -2.36, 27.91]], "largest_force_eV_per_A": 0.31}, "notes_on_the_results": {"warnings": ["The Fermi level has reached r²SCAN's own conduction band, whose carriers hold it back, so the barriers are less sure. The edges are read just behind the relaxed atoms.", "The joined cell has rearranged, moving an atom of O in V₂O₅ by 1.3 Å, and another search could end elsewhere.", "The crystals have begun to react or mix, and the values include that. These atoms have lost at least half of their shortest bonds to their own crystal, and are bonded to the other: 1 O of V₂O₅ (from V to Fe).", "Relaxation hadn't settled in the joined cell (0.31 eV/Å)."]}, "run_times": ["structure search with the learned potential PET-MAD and D3 (126 atoms): 334 s on 16 vCPUs (Intel Xeon).", "r²SCAN+rVV10 potentials and edges of a bulk crystal in our DFT code (14 atoms): 6 s on 16 vCPUs (AMD EPYC).", "HSE06 band edges of a bulk crystal in our DFT code (14 atoms): 11 s on 16 vCPUs (AMD EPYC).", "r²SCAN+rVV10 relaxation of a slab in our DFT code, 5 runs (42 to 126 atoms): 261 to 4,178 s each on 16 vCPUs (AMD EPYC, Intel Xeon).", "r²SCAN+rVV10 single point of a slab in our DFT code (126 atoms): 1,552 s on 60 vCPUs (Intel Xeon).", "r²SCAN+rVV10 single point of a slab in our DFT code, 2 runs (42 to 84 atoms): 115 to 689 s each on 16 vCPUs (AMD EPYC, Intel Xeon)."]}